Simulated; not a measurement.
{"formula": "La3AgGeTe7", "space_group": "P6_3", "property": "band gap", "method": {"name": "HSE06, without phonons or spin–orbit coupling, but for the values that name the coupling", "program": "dft", "known_error": "In our tests on 80 compounds of Cu or Ag, HSE06 missed the measured gap by 0.35 eV on average, and was usually too narrow."}, "notes": ["HSE06's band edges were sought on its k-mesh, at points where the ground state's bands lie at or near their edges, and where its own levels pointed to a narrower gap. So a place that symmetry doesn't fix is usually taken from those bands, and is only rough.", "The change that spin–orbit coupling makes to the gap is from HSE06 made self-consistent with it.", "HSE06's band edges weren't searched for again with the coupling, so its gap with that may really be narrower.", "Coordinates of k are in the reciprocal axes of the conventional cell."], "caution": "The crystal's structure or ground state is in some doubt; see the notes after the results.", "structure": {"cell": {"a": 11.553, "c": 6.587}, "sites": [["Ag", "2a", 0, 0, 0], ["La", "6c", 0.1305, 0.3562, 0.0337], ["Ge", "2b", "1/3", "2/3", 0.621], ["Te", "2b", "1/3", "2/3", 0.2329], ["Te", "6c", 0.0987, 0.2679, 0.5202], ["Te", "6c", 0.0965, 0.5791, 0.7795]], "relaxed_in": "r²SCAN+rVV10", "starting_structure": "a guess, made by putting other elements into another crystal's structure, and relaxing or resizing it with learned potentials"}, "values": {"band_gap_eV": 1.06, "gap_type": "indirect", "valence_top_at": "Γ", "conduction_bottom_at": "near k = (0, 0, 0.35)", "least_direct_gap_eV": 1.19, "least_direct_gap_at": "near k = (0, 0, 0.32)", "band_gap_with_spin_orbit_eV": 0.81, "least_direct_gap_with_spin_orbit_eV": 0.95}, "ground_state": {"method": "r²SCAN+rVV10", "program": "dft", "energy_above_hull_meV_per_atom": 4, "band_gap_eV": 0.69, "band_gap_with_spin_orbit_eV": 0.48, "magnetic_order": "none"}, "notes_on_the_results": {"notes": ["The remaining notes are on the crystal's structure and ground state.", "The ground state's band edges weren't searched for again with spin–orbit coupling, so its gap with that may be too wide."]}, "run_times": {"this_property": ["HSE06 single point with band energies, 2 runs (24 atoms): 38 s (12 k-points, bands at 1 k-point) and 69 s (16 k-points, bands at 4 k-points) on 32 vCPUs (AMD EPYC).", "HSE06 single point (24 atoms, 16 k-points): 38 s on 32 vCPUs (AMD EPYC).", "HSE06+SOC single point with band energies (24 atoms, 12 k-points, bands at 1 k-point): 4.8 min on 32 vCPUs (AMD EPYC).", "Together these used 3.9 vCPU-hours."]}}